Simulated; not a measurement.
{"series": "Paramagnetic pairs with P on a site of Si in 4H-SiC, at the charge +1", "what_changes": "its partner (a small v is a vacancy)", "about": "These values are gathered from the members' own records, and the series may have further members that aren't given here. A pair of members is compared in the methods that have both. The methods disagree on it if two put it in opposite orders, each by more than any stated margin, and it's otherwise too close to tell if one is within that margin. Signs are counted likewise. A percentage is null where the mean size is within the margin. Agreement between methods doesn't show that they're right.", "quantities": [{"quantity": "the principal hyperfine coupling of ¹³C, for the shell and along the axis where it's largest in HSE06, in MHz", "methods_and_checks": ["These are calculated by DFT in VASP, in HSE06, a dielectric-dependent PBE0, r²SCAN and PBEsol, all at HSE06's static structure, with no spin–orbit coupling. Even in the hybrids, a small isotropic part can be off by tens of per cent or more for that reason, as each record's tests on radicals show. Each cell has one k-point. For the same spin density a coupling goes as 1/S. Against measured couplings, HSE06's median error in size was 7% for nuclei other than transition-metal guests' own, which passed our check, and 39% for those, which missed it: d³ and d⁵ ions were too small, and the d⁷ and d⁸ ions of Co, Ni and Cu too large."], "members": [{"member": "B_C, S = 1/2", "note": "on the quasi-cubic site of C and the quasi-cubic site of Si", "HSE06": 38.2, "DD-PBE0": 34.6, "r²SCAN": 42.7, "PBEsol": 26.4}, {"member": "C_i, S = 1", "note": "on the hexagonal site of Si; another state is close", "HSE06": 75.3, "DD-PBE0": 71.0, "PBEsol": 61.7}, {"member": "Cl_C, S = 1/2", "note": "on the hexagonal site of C and the hexagonal site of Si", "HSE06": 30.3, "DD-PBE0": 29.5, "r²SCAN": 33.4, "PBEsol": 27.0}, {"member": "F_C, S = 1/2", "note": "on the hexagonal site of Si and the quasi-cubic site of C. In PBEsol this coupling differs between the one k-point and a mesh by 12% of the larger.", "HSE06": 35.3, "DD-PBE0": 36.4, "r²SCAN": 40.9, "PBEsol": 39.7}, {"member": "F_i, S = 1/2", "note": "on the quasi-cubic site of Si; never the lowest charge", "HSE06": 218.0, "DD-PBE0": 206.0, "r²SCAN": 277.0, "PBEsol": 179.0}, {"member": "H_i, S = 1/2", "note": "on the hexagonal site of Si; never the lowest charge", "HSE06": 38.8, "DD-PBE0": 36.9, "r²SCAN": 40.7, "PBEsol": 33.4}, {"member": "Mg_Si, S = 1", "note": "on the quasi-cubic site of Si and the quasi-cubic site of Si", "HSE06": 71.1, "DD-PBE0": 63.5, "r²SCAN": 83.5, "PBEsol": 47.3}, {"member": "N_i, S = 1/2", "note": "on the quasi-cubic site of Si", "HSE06": 203.0, "DD-PBE0": 192.0, "r²SCAN": 258.0, "PBEsol": 165.0}, {"member": "P_C, S = 1/2", "note": "on the hexagonal site of C and the quasi-cubic site of Si; never the lowest charge. In PBEsol this coupling differs between the one k-point and a mesh by 15% of the larger.", "HSE06": 66.3, "DD-PBE0": 65.8, "r²SCAN": 69.6, "PBEsol": 64.2}, {"member": "Sc_Si, S = 1/2", "note": "on the quasi-cubic site of Si and the quasi-cubic site of Si", "HSE06": 158.0, "DD-PBE0": 138.0, "r²SCAN": 177.0, "PBEsol": 94.2}, {"member": "V_Si, S = 1/2", "note": "on the quasi-cubic site of Si and the quasi-cubic site of Si", "HSE06": -21.8, "DD-PBE0": -19.8, "r²SCAN": -18.9, "PBEsol": -17.7}]}, {"quantity": "the principal hyperfine coupling of ²⁹Si, for the shell and along the axis where it's largest in HSE06, in MHz", "methods_and_checks": ["These are calculated by DFT in VASP, in HSE06, a dielectric-dependent PBE0, r²SCAN and PBEsol, all at HSE06's static structure, with no spin–orbit coupling. Even in the hybrids, a small isotropic part can be off by tens of per cent or more for that reason, as each record's tests on radicals show. Each cell has one k-point. For the same spin density a coupling goes as 1/S. Against measured couplings, HSE06's median error in size was 7% for nuclei other than transition-metal guests' own, which passed our check, and 39% for those, which missed it: d³ and d⁵ ions were too small, and the d⁷ and d⁸ ions of Co, Ni and Cu too large."], "members": [{"member": "B_C, S = 1/2", "note": "on the quasi-cubic site of C and the quasi-cubic site of Si", "HSE06": -35.8, "DD-PBE0": -31.9, "r²SCAN": -29.8, "PBEsol": -28.7}, {"member": "C_i, S = 1", "note": "on the hexagonal site of Si; another state is close", "HSE06": -40.2, "DD-PBE0": -40.9, "r²SCAN": -41.1, "PBEsol": -42.4}, {"member": "Cl_C, S = 1/2", "note": "on the hexagonal site of C and the hexagonal site of Si", "HSE06": -186.0, "DD-PBE0": -172.0, "r²SCAN": -202.0, "PBEsol": -144.0}, {"member": "F_C, S = 1/2", "note": "on the hexagonal site of Si and the quasi-cubic site of C", "HSE06": -541.0, "DD-PBE0": -502.0, "r²SCAN": -584.0, "PBEsol": -408.0}, {"member": "F_i, S = 1/2", "note": "on the quasi-cubic site of Si; never the lowest charge", "HSE06": 34.0, "DD-PBE0": 30.4, "r²SCAN": 33.9, "PBEsol": 22.6}, {"member": "H_i, S = 1/2", "note": "on the hexagonal site of Si; never the lowest charge", "HSE06": -45.1, "DD-PBE0": -45.1, "r²SCAN": -44.7, "PBEsol": -45.4}, {"member": "Mg_Si, S = 1", "note": "on the quasi-cubic site of Si and the quasi-cubic site of Si. In PBEsol this coupling differs between the one k-point and a mesh by 11% of the larger.", "HSE06": 16.9, "DD-PBE0": 15.0, "r²SCAN": 15.6, "PBEsol": 10.5}, {"member": "N_i, S = 1/2", "note": "on the quasi-cubic site of Si", "HSE06": -81.4, "DD-PBE0": -82.0, "r²SCAN": -85.3, "PBEsol": -82.9}, {"member": "P_C, S = 1/2", "note": "on the hexagonal site of C and the quasi-cubic site of Si; never the lowest charge. In PBEsol this coupling differs between the one k-point and a mesh by 42% of the larger.", "HSE06": -19.3, "DD-PBE0": -20.0, "r²SCAN": -21.0, "PBEsol": -21.8}, {"member": "Sc_Si, S = 1/2", "note": "on the quasi-cubic site of Si and the quasi-cubic site of Si", "HSE06": 30.6, "DD-PBE0": 25.9, "r²SCAN": 25.9, "PBEsol": 15.6}, {"member": "V_Si, S = 1/2", "note": "on the quasi-cubic site of Si and the quasi-cubic site of Si", "HSE06": -34.5, "DD-PBE0": -37.0, "r²SCAN": -39.2, "PBEsol": -43.8}], "agreement": {"margin": 1.0, "all methods": {"on_each_member's_sign": {"agree": 11, "disagree": 0}, "on_each_pair's_order": {"agree": 53, "disagree": 2}}, "DD-PBE0 against HSE06": {"on_each_member's_sign": {"agree": 11, "disagree": 0}, "on_each_pair's_order": {"agree": 54, "disagree": 1}, "mean_difference": 3.84, "mean_absolute_difference_as_percent_of_the_mean_size": 6.7, "mean_absolute_difference_in_changes_between_members_as_percent_of_their_mean_size": 7.6}, "r²SCAN against HSE06": {"on_each_member's_sign": {"agree": 11, "disagree": 0}, "on_each_pair's_order": {"agree": 54, "disagree": 1}, "mean_difference": -6.35, "mean_absolute_difference_as_percent_of_the_mean_size": 7.8, "mean_absolute_difference_in_changes_between_members_as_percent_of_their_mean_size": 8.2}, "PBEsol against HSE06": {"on_each_member's_sign": {"agree": 11, "disagree": 0}, "on_each_pair's_order": {"agree": 53, "disagree": 2}, "mean_difference": 12.1, "mean_absolute_difference_as_percent_of_the_mean_size": 21.7, "mean_absolute_difference_in_changes_between_members_as_percent_of_their_mean_size": 24.8}}}]}